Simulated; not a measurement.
{"series": "Ideal strengths of polar rhombohedral GeTe", "what_changes": "the load", "about": "These values are gathered from the members' own records, and the series may have further members that aren't given here. A pair of members is compared in the methods that have both. The methods disagree on it if two put it in opposite orders, each by more than any stated margin, and it's otherwise too close to tell if one is within that margin. Signs are counted likewise. A percentage is null where the mean size is within the margin. Agreement between methods doesn't show that they're right.", "quantities": [{"quantity": "the peak stress, in GPa", "methods_and_checks": [{"for": ["tension along [0 0 0 1]", "tension along [1 0 -1 -1]", "tension along [1 0 -1 0]", "tension along [1 0 -1 1]", "tension along [2 -1 -1 0]", "tension along [2 -1 -1 3]"], "about": "The ideal strength is the first peak of the true stress against the engineering strain, along a path that keeps the cell's periodicity and the symmetry that the load leaves. It is an upper bound for a crystal with no defects, and real ones usually fail far below it. Each functional followed its own path in VASP 6.6.1 (a patched build), but any value of HSE06's is an estimate from a single point. On the cases calculated so far, the main method missed its check against published measurements, most of them taken from abstracts or at second hand: the limit in tension should be at least the strength of the best whiskers, nanowires and sheets, and was 2.4 times that at the median of 31 axes. But it was over 10% below in 5, mostly fcc metals along [1 1 0], whose measurements are themselves doubtful. Over all, the order was right in 84% of the pairs whose measurements differ by over 30%."}, {"for": ["compression along [0 0 0 1]", "compression along [1 0 -1 0]", "compression along [2 -1 -1 0]", "uniaxial strain normal to (0 0 0 1)", "uniaxial strain normal to (1 0 -1 0)", "uniaxial strain normal to (1 1 -2 0)", "biaxial tension in (0 0 0 1)", "biaxial tension in (1 0 -1 0)", "biaxial tension in (1 1 -2 0)", "hydrostatic tension"], "about": "The ideal strength is the first peak of the true stress against the engineering strain, along a path that keeps the cell's periodicity and the symmetry that the load leaves. It is an upper bound for a crystal with no defects, and real ones usually fail far below it. Each functional followed its own path in VASP 6.6.1 (a patched build), but any value of HSE06's is an estimate from a single point. Values of this sort haven't been checked against measurements."}, {"for": ["shear on (0 -1 1 1) along [1 0 -1 1]", "shear on (0 0 0 1) along [-1 2 -1 0]", "shear on (0 1 -1 -1) along [1 0 -1 1]", "shear on (1 0 -1 1) along [-1 2 -1 0]", "shear on (1 1 -2 0) along [-1 1 0 1]"], "about": "The ideal strength is the first peak of the true stress against the engineering strain, along a path that keeps the cell's periodicity and the symmetry that the load leaves. It is an upper bound for a crystal with no defects, and real ones usually fail far below it. Each functional followed its own path in VASP 6.6.1 (a patched build), but any value of HSE06's is an estimate from a single point. On the cases calculated so far, the main method missed its check against published measurements, most of them taken from abstracts or at second hand: a crystal's lowest limit in shear differed from the stress at an indenter's first pop-in by 38% (1.9 GPa) at the median of 22 crystals, and was the higher in 12, and the order was right in 83% of the pairs whose measurements differ by over 30%."}], "members": [{"member": "tension along [0 0 0 1]", "note": "HSE06's estimate is rough, since on its coarser k-mesh the same estimate of r²SCAN's own stress is 23% off. The functionals peak at very different strains, so they may not fail in the same way.", "r2SCAN": 1.23, "PBEsol": 3.16, "RPBE": 0.67, "HSE06": 1.5}, {"member": "tension along [1 0 -1 -1]", "note": "HSE06's estimate is rough, since on its coarser k-mesh the same estimate of r²SCAN's own stress is 18% off. The functionals peak at very different strains, so they may not fail in the same way.", "r2SCAN": 1.56, "PBEsol": 3.44, "RPBE": 0.87, "HSE06": 1.88}, {"member": "tension along [1 0 -1 0]", "note": "HSE06's estimate is rough, since on its coarser k-mesh the same estimate of r²SCAN's own stress is 5% off. The functionals peak at very different strains, so they may not fail in the same way.", "r2SCAN": 1.09, "PBEsol": 0.68, "RPBE": 1.0, "HSE06": 1.63}, {"member": "tension along [1 0 -1 1]", "note": "HSE06's estimate is rough, since on its coarser k-mesh the same estimate of r²SCAN's own stress is 25% off. The functionals peak at very different strains, so they may not fail in the same way.", "r2SCAN": 1.69, "PBEsol": 3.37, "RPBE": 0.86, "HSE06": 1.92}, {"member": "tension along [2 -1 -1 0]", "note": "In r²SCAN the path becomes unstable at very roughly 2.9% strain and 1.91 GPa, which is 24% of its highest stress, by a long elastic wave that runs along about (0.4, 0.9, 0) in x, y and z and moves the atoms along (0, 0, 1). The tests place it only between 1.66 and 3.22 GPa. Beyond that the crystal would leave this path. It may fail there, or turn into a less symmetric form that carries more, which wasn't followed. HSE06's estimate is rough, since on its coarser k-mesh the same estimate of r²SCAN's own stress is 10% off.", "r2SCAN": 8.04, "PBEsol": 8.73, "RPBE": 6.58, "HSE06": 8.37}, {"member": "tension along [2 -1 -1 3]", "note": "HSE06's estimate is rough, since on its coarser k-mesh the same estimate of r²SCAN's own stress is 25% off. The functionals peak at very different strains, so they may not fail in the same way.", "r2SCAN": 1.33, "PBEsol": 3.22, "RPBE": 0.72, "HSE06": 1.67}, {"member": "compression along [0 0 0 1]", "note": "In r²SCAN the path becomes unstable at very roughly 6.0% strain and 2.11 GPa, which is 24% of its highest stress, by a long elastic wave that runs along about (0.2, 0.1, 1) in x, y and z and moves the atoms along (0.8, 0.5, 0.2). The tests place it only between 2.11 and 3.07 GPa. Beyond that the crystal would leave this path. It may fail there, or turn into a less symmetric form that carries more, which wasn't followed. In r²SCAN there is no peak. The stress hadn't clearly fallen at a strain of 30.0%, where the path was ended. Its highest was 8.94 GPa. In PBEsol there is no peak. The stress hadn't clearly fallen at a strain of 30.0%, where the path was ended. Its highest was 6.65 GPa. In RPBE there is no peak. The stress hadn't clearly fallen at a strain of 30.0%, where the path was ended. Its highest was 6.47 GPa. In PBEsol the structure changes abruptly, or the stress dips, just past 12.0% strain and 4.86 GPa, so its highest stress may be another form's."}, {"member": "compression along [1 0 -1 0]", "note": "In r²SCAN the path becomes unstable at about 8.5% strain and 4.7 GPa, which is 53% of its highest stress, by a soft phonon at q = (0.5, 0, -1). Beyond that the crystal would leave this path. It may fail there, or turn into a less symmetric form that carries more, which wasn't followed. HSE06's estimate is rough, since on its coarser k-mesh the same estimate of r²SCAN's own stress is 14% off. The functionals peak at very different strains, so they may not fail in the same way.", "r2SCAN": 8.82, "PBEsol": 8.05, "RPBE": 3.69, "HSE06": 8.32}, {"member": "compression along [2 -1 -1 0]", "note": "In r²SCAN the path becomes unstable at about 13.8% strain and 9.48 GPa, which is 58% of its highest stress, by a soft phonon at q = (0.5, 0, -1). Beyond that the crystal would leave this path. It may fail there, or turn into a less symmetric form that carries more, which wasn't followed. HSE06's estimate is rough, since on its coarser k-mesh the same estimate of r²SCAN's own stress is 14% off.", "r2SCAN": 16.4, "PBEsol": 11.8, "RPBE": 12.7, "HSE06": 16.3}, {"member": "shear on (0 -1 1 1) along [1 0 -1 1]", "note": "In r²SCAN the path becomes unstable at about 17.7% strain and 1.85 GPa, which is 94% of its highest stress, by a long elastic wave that runs along about (-0.7, -0.4, 0.6) in x, y and z and moves the atoms along (-0.7, -0.2, -0.7). Beyond that the crystal would leave this path. It may fail there, or turn into a less symmetric form that carries more, which wasn't followed. HSE06's estimate is rough, since on its coarser k-mesh the same estimate of r²SCAN's own stress is 18% off. The functionals peak at very different strains, so they may not fail in the same way.", "r2SCAN": 1.97, "PBEsol": 3.0, "RPBE": 0.92, "HSE06": 2.08}, {"member": "shear on (0 0 0 1) along [-1 2 -1 0]", "note": "HSE06's estimate is rough, since on its coarser k-mesh the same estimate of r²SCAN's own stress is 19% off. The functionals peak at very different strains, so they may not fail in the same way.", "r2SCAN": 0.79, "PBEsol": 0.39, "RPBE": 0.65, "HSE06": 0.97}, {"member": "shear on (0 1 -1 -1) along [1 0 -1 1]", "note": "The functionals peak at very different strains, so they may not fail in the same way.", "r2SCAN": 0.95, "PBEsol": 0.35, "RPBE": 0.72, "HSE06": 1.04}, {"member": "shear on (1 0 -1 1) along [-1 2 -1 0]", "note": "HSE06's estimate is rough, since on its coarser k-mesh the same estimate of r²SCAN's own stress is 18% off. The functionals peak at very different strains, so they may not fail in the same way.", "r2SCAN": 2.04, "PBEsol": 1.59, "RPBE": 1.9, "HSE06": 2.49}, {"member": "shear on (1 1 -2 0) along [-1 1 0 1]", "note": "HSE06's estimate is rough, since on its coarser k-mesh the same estimate of r²SCAN's own stress is 8% off. In r²SCAN the structure changes abruptly, or the stress dips, just past 5.2% strain and 1.77 GPa, so its highest stress may be another form's. In RPBE the structure changes abruptly, or the stress dips, just past 6.1% strain and 1.18 GPa, so its highest stress may be another form's.", "r2SCAN": 2.72, "PBEsol": 3.89, "RPBE": 1.51, "HSE06": 2.98}, {"member": "uniaxial strain normal to (0 0 0 1)", "note": "HSE06's estimate is rough, since on its coarser k-mesh the same estimate of r²SCAN's own stress is 15% off. The functionals peak at very different strains, so they may not fail in the same way.", "r2SCAN": 1.71, "PBEsol": 3.7, "RPBE": 0.88, "HSE06": 2.05}, {"member": "uniaxial strain normal to (1 0 -1 0)", "note": "HSE06's estimate is rough, since on its coarser k-mesh the same estimate of r²SCAN's own stress is 9% off. The functionals peak at very different strains, so they may not fail in the same way.", "r2SCAN": 1.98, "PBEsol": 1.24, "RPBE": 1.65, "HSE06": 2.62}, {"member": "uniaxial strain normal to (1 1 -2 0)", "note": "In r²SCAN the path becomes unstable at about 4.3% strain and 3.36 GPa, which is 37% of its highest stress, by a long elastic wave that runs along about (-0.3, 1, 0) in x, y and z and moves the atoms along (0, 0, 1). Beyond that the crystal would leave this path. It may fail there, or turn into a less symmetric form that carries more, which wasn't followed.", "r2SCAN": 9.06, "PBEsol": 10.2, "RPBE": 7.09, "HSE06": 9.3}, {"member": "biaxial tension in (0 0 0 1)", "note": "In r²SCAN the path becomes unstable at very roughly 2.9% strain and 2.47 GPa, which is 30% of its highest stress, by a long elastic wave that runs along about (0, 0.2, 1) in x, y and z and moves the atoms along (1, 0, 0). The tests place it only between 1.75 and 3.31 GPa. Beyond that the crystal would leave this path. It may fail there, or turn into a less symmetric form that carries more, which wasn't followed. HSE06's estimate is rough, since on its coarser k-mesh the same estimate of r²SCAN's own stress is 16% off.", "r2SCAN": 8.21, "PBEsol": 7.21, "RPBE": 7.08, "HSE06": 7.77}, {"member": "biaxial tension in (1 0 -1 0)", "note": "In r²SCAN the path becomes unstable at about 4.2% strain and 1.95 GPa, which is 51% of its highest stress, by a long elastic wave that runs along about (0, -0.9, 0.4) in x, y and z and moves the atoms along (1, 0, 0). Beyond that the crystal would leave this path. It may fail there, or turn into a less symmetric form that carries more, which wasn't followed. HSE06's estimate is rough, since on its coarser k-mesh the same estimate of r²SCAN's own stress is 9% off.", "r2SCAN": 3.8, "PBEsol": 4.83, "RPBE": 2.71, "HSE06": 3.77}, {"member": "biaxial tension in (1 1 -2 0)", "note": "In r²SCAN the path becomes unstable at about 6.5% strain and 2.91 GPa, which is 81% of its highest stress, by a long elastic wave that runs along about (-0.1, -1, 0) in x, y and z and moves the atoms along (1, -0.3, 0). Beyond that the crystal would leave this path. It may fail there, or turn into a less symmetric form that carries more, which wasn't followed. HSE06's estimate is rough, since on its coarser k-mesh the same estimate of r²SCAN's own stress is 10% off.", "r2SCAN": 3.6, "PBEsol": 5.12, "RPBE": 2.53, "HSE06": 3.7}, {"member": "hydrostatic tension", "note": "HSE06's estimate is rough, since on its coarser k-mesh the same estimate of r²SCAN's own stress is 28% off. The functionals peak at very different strains, so they may not fail in the same way.", "r2SCAN": 1.7, "PBEsol": 3.98, "RPBE": 0.91, "HSE06": 2.04}], "agreement": {"margin": 0.2, "all methods": {"on_each_member's_sign": {"agree": 20, "disagree": 0}, "on_each_pair's_order": {"agree": 129, "disagree": 25, "too_close_to_tell": 36}}, "PBEsol against r2SCAN": {"on_each_member's_sign": {"agree": 20, "disagree": 0}, "on_each_pair's_order": {"agree": 153, "disagree": 18, "too_close_to_tell": 19}, "mean_difference": 0.463, "mean_absolute_difference_as_percent_of_the_mean_size": 34.6, "mean_absolute_difference_in_changes_between_members_as_percent_of_their_mean_size": 43.1}, "RPBE against r2SCAN": {"on_each_member's_sign": {"agree": 20, "disagree": 0}, "on_each_pair's_order": {"agree": 144, "disagree": 4, "too_close_to_tell": 42}, "mean_difference": -1.15, "mean_absolute_difference_as_percent_of_the_mean_size": 29.3, "mean_absolute_difference_in_changes_between_members_as_percent_of_their_mean_size": 29.2}, "HSE06 against r2SCAN": {"on_each_member's_sign": {"agree": 20, "disagree": 0}, "on_each_pair's_order": {"agree": 169, "disagree": 0, "too_close_to_tell": 21}, "mean_difference": 0.186, "mean_absolute_difference_as_percent_of_the_mean_size": 7.4, "mean_absolute_difference_in_changes_between_members_as_percent_of_their_mean_size": 7.8}}}, {"quantity": "the strain at the peak, in per cent", "methods_and_checks": [{"for": ["tension along [0 0 0 1]", "tension along [1 0 -1 -1]", "tension along [1 0 -1 0]", "tension along [1 0 -1 1]", "tension along [2 -1 -1 0]", "tension along [2 -1 -1 3]"], "about": "The ideal strength is the first peak of the true stress against the engineering strain, along a path that keeps the cell's periodicity and the symmetry that the load leaves. It is an upper bound for a crystal with no defects, and real ones usually fail far below it. Each functional followed its own path in VASP 6.6.1 (a patched build), but any value of HSE06's is an estimate from a single point. On the cases calculated so far, the main method missed its check against published measurements, most of them taken from abstracts or at second hand: the limit in tension should be at least the strength of the best whiskers, nanowires and sheets, and was 2.4 times that at the median of 31 axes. But it was over 10% below in 5, mostly fcc metals along [1 1 0], whose measurements are themselves doubtful. Over all, the order was right in 84% of the pairs whose measurements differ by over 30%."}, {"for": ["compression along [0 0 0 1]", "compression along [1 0 -1 0]", "compression along [2 -1 -1 0]", "uniaxial strain normal to (0 0 0 1)", "uniaxial strain normal to (1 0 -1 0)", "uniaxial strain normal to (1 1 -2 0)", "biaxial tension in (0 0 0 1)", "biaxial tension in (1 0 -1 0)", "biaxial tension in (1 1 -2 0)", "hydrostatic tension"], "about": "The ideal strength is the first peak of the true stress against the engineering strain, along a path that keeps the cell's periodicity and the symmetry that the load leaves. It is an upper bound for a crystal with no defects, and real ones usually fail far below it. Each functional followed its own path in VASP 6.6.1 (a patched build), but any value of HSE06's is an estimate from a single point. Values of this sort haven't been checked against measurements."}, {"for": ["shear on (0 -1 1 1) along [1 0 -1 1]", "shear on (0 0 0 1) along [-1 2 -1 0]", "shear on (0 1 -1 -1) along [1 0 -1 1]", "shear on (1 0 -1 1) along [-1 2 -1 0]", "shear on (1 1 -2 0) along [-1 1 0 1]"], "about": "The ideal strength is the first peak of the true stress against the engineering strain, along a path that keeps the cell's periodicity and the symmetry that the load leaves. It is an upper bound for a crystal with no defects, and real ones usually fail far below it. Each functional followed its own path in VASP 6.6.1 (a patched build), but any value of HSE06's is an estimate from a single point. On the cases calculated so far, the main method missed its check against published measurements, most of them taken from abstracts or at second hand: a crystal's lowest limit in shear differed from the stress at an indenter's first pop-in by 38% (1.9 GPa) at the median of 22 crystals, and was the higher in 12, and the order was right in 83% of the pairs whose measurements differ by over 30%."}], "members": [{"member": "tension along [0 0 0 1]", "note": "HSE06's estimate is rough, since on its coarser k-mesh the same estimate of r²SCAN's own stress is 23% off. The functionals peak at very different strains, so they may not fail in the same way.", "r2SCAN": 11.0, "PBEsol": 15.0, "RPBE": 8.8}, {"member": "tension along [1 0 -1 -1]", "note": "HSE06's estimate is rough, since on its coarser k-mesh the same estimate of r²SCAN's own stress is 18% off. The functionals peak at very different strains, so they may not fail in the same way.", "r2SCAN": 8.8, "PBEsol": 12.5, "RPBE": 7.5}, {"member": "tension along [1 0 -1 0]", "note": "HSE06's estimate is rough, since on its coarser k-mesh the same estimate of r²SCAN's own stress is 5% off. The functionals peak at very different strains, so they may not fail in the same way.", "r2SCAN": 2.1, "PBEsol": 1.0, "RPBE": 2.5}, {"member": "tension along [1 0 -1 1]", "note": "HSE06's estimate is rough, since on its coarser k-mesh the same estimate of r²SCAN's own stress is 25% off. The functionals peak at very different strains, so they may not fail in the same way.", "r2SCAN": 13.8, "PBEsol": 30.0, "RPBE": 8.8}, {"member": "tension along [2 -1 -1 0]", "note": "In r²SCAN the path becomes unstable at very roughly 2.9% strain and 1.91 GPa, which is 24% of its highest stress, by a long elastic wave that runs along about (0.4, 0.9, 0) in x, y and z and moves the atoms along (0, 0, 1). The tests place it only between 1.66 and 3.22 GPa. Beyond that the crystal would leave this path. It may fail there, or turn into a less symmetric form that carries more, which wasn't followed. HSE06's estimate is rough, since on its coarser k-mesh the same estimate of r²SCAN's own stress is 10% off.", "r2SCAN": 20.0, "PBEsol": 17.5, "RPBE": 20.0}, {"member": "tension along [2 -1 -1 3]", "note": "HSE06's estimate is rough, since on its coarser k-mesh the same estimate of r²SCAN's own stress is 25% off. The functionals peak at very different strains, so they may not fail in the same way.", "r2SCAN": 11.2, "PBEsol": 15.0, "RPBE": 8.7}, {"member": "compression along [0 0 0 1]", "note": "In r²SCAN the path becomes unstable at very roughly 6.0% strain and 2.11 GPa, which is 24% of its highest stress, by a long elastic wave that runs along about (0.2, 0.1, 1) in x, y and z and moves the atoms along (0.8, 0.5, 0.2). The tests place it only between 2.11 and 3.07 GPa. Beyond that the crystal would leave this path. It may fail there, or turn into a less symmetric form that carries more, which wasn't followed. In r²SCAN there is no peak. The stress hadn't clearly fallen at a strain of 30.0%, where the path was ended. Its highest was 8.94 GPa. In PBEsol there is no peak. The stress hadn't clearly fallen at a strain of 30.0%, where the path was ended. Its highest was 6.65 GPa. In RPBE there is no peak. The stress hadn't clearly fallen at a strain of 30.0%, where the path was ended. Its highest was 6.47 GPa. In PBEsol the structure changes abruptly, or the stress dips, just past 12.0% strain and 4.86 GPa, so its highest stress may be another form's."}, {"member": "compression along [1 0 -1 0]", "note": "In r²SCAN the path becomes unstable at about 8.5% strain and 4.7 GPa, which is 53% of its highest stress, by a soft phonon at q = (0.5, 0, -1). Beyond that the crystal would leave this path. It may fail there, or turn into a less symmetric form that carries more, which wasn't followed. HSE06's estimate is rough, since on its coarser k-mesh the same estimate of r²SCAN's own stress is 14% off. The functionals peak at very different strains, so they may not fail in the same way.", "r2SCAN": 21.7, "PBEsol": 22.0, "RPBE": 8.0}, {"member": "compression along [2 -1 -1 0]", "note": "In r²SCAN the path becomes unstable at about 13.8% strain and 9.48 GPa, which is 58% of its highest stress, by a soft phonon at q = (0.5, 0, -1). Beyond that the crystal would leave this path. It may fail there, or turn into a less symmetric form that carries more, which wasn't followed. HSE06's estimate is rough, since on its coarser k-mesh the same estimate of r²SCAN's own stress is 14% off.", "r2SCAN": 19.0, "PBEsol": 15.0, "RPBE": 19.0}, {"member": "shear on (0 -1 1 1) along [1 0 -1 1]", "note": "In r²SCAN the path becomes unstable at about 17.7% strain and 1.85 GPa, which is 94% of its highest stress, by a long elastic wave that runs along about (-0.7, -0.4, 0.6) in x, y and z and moves the atoms along (-0.7, -0.2, -0.7). Beyond that the crystal would leave this path. It may fail there, or turn into a less symmetric form that carries more, which wasn't followed. HSE06's estimate is rough, since on its coarser k-mesh the same estimate of r²SCAN's own stress is 18% off. The functionals peak at very different strains, so they may not fail in the same way.", "r2SCAN": 21.0, "PBEsol": 15.7, "RPBE": 12.2}, {"member": "shear on (0 0 0 1) along [-1 2 -1 0]", "note": "HSE06's estimate is rough, since on its coarser k-mesh the same estimate of r²SCAN's own stress is 19% off. The functionals peak at very different strains, so they may not fail in the same way.", "r2SCAN": 5.7, "PBEsol": 1.92, "RPBE": 7.0}, {"member": "shear on (0 1 -1 -1) along [1 0 -1 1]", "note": "The functionals peak at very different strains, so they may not fail in the same way.", "r2SCAN": 3.9, "PBEsol": 1.4, "RPBE": 4.8}, {"member": "shear on (1 0 -1 1) along [-1 2 -1 0]", "note": "HSE06's estimate is rough, since on its coarser k-mesh the same estimate of r²SCAN's own stress is 18% off. The functionals peak at very different strains, so they may not fail in the same way.", "r2SCAN": 5.7, "PBEsol": 3.5, "RPBE": 7.0}, {"member": "shear on (1 1 -2 0) along [-1 1 0 1]", "note": "HSE06's estimate is rough, since on its coarser k-mesh the same estimate of r²SCAN's own stress is 8% off. In r²SCAN the structure changes abruptly, or the stress dips, just past 5.2% strain and 1.77 GPa, so its highest stress may be another form's. In RPBE the structure changes abruptly, or the stress dips, just past 6.1% strain and 1.18 GPa, so its highest stress may be another form's.", "r2SCAN": 11.3, "PBEsol": 12.2, "RPBE": 10.5}, {"member": "uniaxial strain normal to (0 0 0 1)", "note": "HSE06's estimate is rough, since on its coarser k-mesh the same estimate of r²SCAN's own stress is 15% off. The functionals peak at very different strains, so they may not fail in the same way.", "r2SCAN": 13.5, "PBEsol": 18.0, "RPBE": 9.0}, {"member": "uniaxial strain normal to (1 0 -1 0)", "note": "HSE06's estimate is rough, since on its coarser k-mesh the same estimate of r²SCAN's own stress is 9% off. The functionals peak at very different strains, so they may not fail in the same way.", "r2SCAN": 3.0, "PBEsol": 1.65, "RPBE": 3.4}, {"member": "uniaxial strain normal to (1 1 -2 0)", "note": "In r²SCAN the path becomes unstable at about 4.3% strain and 3.36 GPa, which is 37% of its highest stress, by a long elastic wave that runs along about (-0.3, 1, 0) in x, y and z and moves the atoms along (0, 0, 1). Beyond that the crystal would leave this path. It may fail there, or turn into a less symmetric form that carries more, which wasn't followed.", "r2SCAN": 24.0, "PBEsol": 24.0, "RPBE": 24.0}, {"member": "biaxial tension in (0 0 0 1)", "note": "In r²SCAN the path becomes unstable at very roughly 2.9% strain and 2.47 GPa, which is 30% of its highest stress, by a long elastic wave that runs along about (0, 0.2, 1) in x, y and z and moves the atoms along (1, 0, 0). The tests place it only between 1.75 and 3.31 GPa. Beyond that the crystal would leave this path. It may fail there, or turn into a less symmetric form that carries more, which wasn't followed. HSE06's estimate is rough, since on its coarser k-mesh the same estimate of r²SCAN's own stress is 16% off.", "r2SCAN": 14.0, "PBEsol": 16.0, "RPBE": 15.0}, {"member": "biaxial tension in (1 0 -1 0)", "note": "In r²SCAN the path becomes unstable at about 4.2% strain and 1.95 GPa, which is 51% of its highest stress, by a long elastic wave that runs along about (0, -0.9, 0.4) in x, y and z and moves the atoms along (1, 0, 0). Beyond that the crystal would leave this path. It may fail there, or turn into a less symmetric form that carries more, which wasn't followed. HSE06's estimate is rough, since on its coarser k-mesh the same estimate of r²SCAN's own stress is 9% off.", "r2SCAN": 18.0, "PBEsol": 16.0, "RPBE": 14.0}, {"member": "biaxial tension in (1 1 -2 0)", "note": "In r²SCAN the path becomes unstable at about 6.5% strain and 2.91 GPa, which is 81% of its highest stress, by a long elastic wave that runs along about (-0.1, -1, 0) in x, y and z and moves the atoms along (1, -0.3, 0). Beyond that the crystal would leave this path. It may fail there, or turn into a less symmetric form that carries more, which wasn't followed. HSE06's estimate is rough, since on its coarser k-mesh the same estimate of r²SCAN's own stress is 10% off.", "r2SCAN": 12.0, "PBEsol": 14.0, "RPBE": 11.0}, {"member": "hydrostatic tension", "note": "HSE06's estimate is rough, since on its coarser k-mesh the same estimate of r²SCAN's own stress is 28% off. The functionals peak at very different strains, so they may not fail in the same way.", "r2SCAN": 4.4, "PBEsol": 6.7, "RPBE": 3.0}], "agreement": {"margin": 2.0, "all methods": {"on_each_member's_sign": {"agree": 16, "disagree": 0, "too_close_to_tell": 4}, "on_each_pair's_order": {"agree": 96, "disagree": 20, "too_close_to_tell": 74}}, "PBEsol against r2SCAN": {"on_each_member's_sign": {"agree": 16, "disagree": 0, "too_close_to_tell": 4}, "on_each_pair's_order": {"agree": 129, "disagree": 8, "too_close_to_tell": 53}, "mean_difference": 0.748, "mean_absolute_difference_as_percent_of_the_mean_size": 26.4, "mean_absolute_difference_in_changes_between_members_as_percent_of_their_mean_size": 60.4}, "RPBE against r2SCAN": {"on_each_member's_sign": {"agree": 20, "disagree": 0}, "on_each_pair's_order": {"agree": 123, "disagree": 6, "too_close_to_tell": 61}, "mean_difference": -1.99, "mean_absolute_difference_as_percent_of_the_mean_size": 20.7, "mean_absolute_difference_in_changes_between_members_as_percent_of_their_mean_size": 47.6}}}]}